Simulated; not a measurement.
{"property": "how strain changes a point defect's energies", "host": "zinc-blende GaP", "formula": "GaP", "defect": "Ta on a site of Ga", "symbol": "Ta_Ga", "method": "Plane-wave PAW DFT, in a supercell of 256 sites with one k-point away from Γ, Gaussian smearing of 0.01 eV and no symmetry, at 0 K and without vibrations, dispersion or spin–orbit coupling. Each charge starts from its own lowest site, structure and spin, which a search of many sites, rebonded shapes and random moves had found in r²SCAN and HSE06, without strain. Other low shapes or spins were tried again here, and any that came lower was taken. HSE06 relaxed the atoms to 0.005 eV/Å without strain, and to 0.01 at each strain of the series. DD-r²SCAN and r²SCAN each moved the atoms again, without strain. Each method has its own lattice and elastic constants, and its cutoff's middle is 390 eV in HSE06, 450 eV in DD-r²SCAN and 450 eV in r²SCAN. DD-r²SCAN is a dielectric-dependent global hybrid on r²SCAN, whose 10.7% of exact exchange is the inverse of r²SCAN's optical permittivity. G₀W₀ gives only the slope of the host's gap, on r²SCAN's orbitals and lattice and among 6×6×6 k-points. Each relaxed cell was searched for lower electronic states, with an open shell's net spin held. A strained one starts from the unstrained structure and magnetic order, so another form may come lower under strain. Dipoles come from the stress less the perfect supercell's, averaged over the defect's own symmetry. Charged formation energies have Kumagai and Oba's correction, with r²SCAN's static permittivity and its slope in the strain. Their dipoles take the band edge's own slope, in place of the program's estimated offset.", "known_error": "Against measurements, and as a share of their mean size, HSE06 missed the volumes of 12 dopants in Si, Ge, GaAs and diamond by 20% on average, the pressure shifts of 16 levels in Si, Ge, GaAs and InP by 19%, and the traceless dipoles of 6 defects in Si and diamond by 26%, with every clear sign right. Most of those levels' shifts are largely the band's own. No other host was checked, and so no oxide or nitride.", "definitions": "Strain and stress are positive in tension. The conventional cell's a lies along x and its b in the plane of x and y, and tensors are listed as xx, yy, zz, yz, xz and xy. The elastic dipole is minus the formation energy's slope in the strain, with the atoms' chemical potentials fixed. The relaxation volume is that energy's slope in the pressure, where 1 Å³ is 6.24 meV/GPa. It's the crystal's change of volume at a fixed number of sites. An atom's listed neighbours are only its nearest, and may leave out bonds that are over about a tenth longer. A charged defect's values depend on where its electrons go, and have the Fermi level tied to the valence band's top unless they name the conduction band. Where a strain splits either edge, dipoles and slopes take its mean, while the series takes the highest valence state and the lowest conduction one. Under biaxial strain the crystal is a film on the named plane with a free face, and under uniaxial stress a bar along the named direction with free sides, both by linear elasticity. Planes or directions that are alike in HSE06 are listed apart where another method tells them apart. They may be alike only by chance. Otherwise that method's state has less symmetry, or a slight distortion was averaged away in HSE06, and then which of them is singled out is arbitrary. Slopes are for the printed orientation under each equivalent plane or direction. The series takes at each sign the one that lowers the energy most, as if the defect could turn. Each charge is oriented and turned by itself, so the difference of two charges' printed slopes needn't be a level's.", "notes": ["At the charge -1: Another spin lay close in the search, so the spin is uncertain.", "By the search it can also take the charge +2, at which it wasn't strained."], "host_crystal": {"space_group": "F-43m", "a_b_c_Å": {"HSE06": [5.465, 5.465, 5.465]}, "volume_per_atom_Å3": {"HSE06": 20.4}, "bulk_modulus_GPa": {"HSE06": 88}, "elastic_constants_in_HSE06_GPa": {"C11": 142, "C12": 61, "C44": 72}, "band_gap_eV": {"HSE06": 2.27}, "gap_under_pressure_meV_per_GPa": {"HSE06": -20.1, "G₀W₀": -13.3}, "dipole_to_add_per_unit_charge_for_the_conduction_band_in_HSE06_eV": [-1.8, -1.8, -1.8, 0.0, 0.0, 0.0]}, "states": [{"charge": 1, "net_spin_μB": 1, "structure_in_HSE06": {"point_group_within_0.04_Å": "-42m", "in_words": "One Ta has 4 P at 2.42 Å, and lies on a site of Ga, which in the perfect crystal has 4 neighbours at a mean 2.37 Å. The largest moments, in μB, are 0.69 on Ta.", "nearest_atoms_Å": ["Ta 0.00 0.00 0.00", "P -1.39 -1.39 -1.42", "P 1.39 1.38 -1.42", "P 1.38 -1.38 1.42", "P -1.38 1.38 1.42"]}, "Bader_charges_and_volumes_in_HSE06": "Ta +1.62 e and 17.6 Å³; the perfect host's Ga +0.97 e and 14.6 Å³; the perfect host's P -0.97 e and 26.2 Å³", "elastic_dipole_eV": {"HSE06": [3.9, 3.9, 6.0, 0.0, 0.0, 0.0]}, "relaxation_volume_Å3": {"HSE06": 8.4}, "relaxation_volume_with_the_Fermi_level_at_the_conduction_band_Å3": {"HSE06": 5.1}}, {"charge": 0, "net_spin_μB": 2, "structure_in_HSE06": {"point_group_within_0.04_Å": "-43m", "in_words": "One Ta has 4 P at 2.43 Å, and lies on a site of Ga, which in the perfect crystal has 4 neighbours at a mean 2.37 Å. The largest moments, in μB, are 1.31 on Ta.", "nearest_atoms_Å": ["Ta 0.00 0.00 0.00", "P -1.40 -1.40 -1.40", "P 1.40 1.40 -1.40", "P 1.40 -1.40 1.40", "P -1.40 1.40 1.40"]}, "Bader_charges_and_volumes_in_HSE06": "Ta +1.45 e and 18.5 Å³", "elastic_dipole_eV": {"HSE06": [3.9, 3.9, 3.9, 0.0, 0.0, 0.0]}, "relaxation_volume_Å3": {"HSE06": 7.1}}, {"charge": -1, "net_spin_μB": 1, "structure_in_HSE06": {"point_group_within_0.04_Å": "-42m", "in_words": "One Ta has 4 P at 2.41 Å, and lies on a site of Ga, which in the perfect crystal has 4 neighbours at a mean 2.37 Å. The largest moments, in μB, are 0.66 on Ta.", "nearest_atoms_Å": ["Ta 0.00 0.00 0.00", "P -1.38 -1.39 -1.39", "P -1.38 1.39 1.39", "P 1.38 1.39 -1.39", "P 1.38 -1.39 1.39"]}, "Bader_charges_and_volumes_in_HSE06": "Ta +1.33 e and 18.7 Å³", "elastic_dipole_eV": {"HSE06": [4.8, 2.4, 2.4, 0.0, 0.0, 0.0]}, "relaxation_volume_Å3": {"HSE06": 5.8}, "relaxation_volume_with_the_Fermi_level_at_the_conduction_band_Å3": {"HSE06": 9.0}}], "levels": [{"transition": "(+1/0)", "above_the_valence_band_eV": {"HSE06": 0.81}, "growth_of_its_distance_from_the_valence_band_meV_per_GPa": {"HSE06": -8}, "growth_of_its_distance_from_the_conduction_band_meV_per_GPa": {"HSE06": -12}}, {"transition": "(0/-1)", "above_the_valence_band_eV": {"HSE06": 2.19}, "growth_of_its_distance_from_the_valence_band_meV_per_GPa": {"HSE06": -8}, "growth_of_its_distance_from_the_conduction_band_meV_per_GPa": {"HSE06": -12}}], "agreement_of_the_methods": "Each of the defect's volumes and slopes has 3 methods. Of the 19 that aren't close to zero, they agree on every sign, and their range is a median 12% of the largest size. They agree on the order of the charges' volumes.", "series_in_HSE06": {"hydrostatic_pressure": {"volume_change_%": [-1.5, 0.0, 1.5], "pressure_GPa": [1.36, 0.0, -1.27], "band_gap_eV": [2.246, 2.271, 2.295], "charge_+1": {"change_in_formation_energy_meV": [70, 0, -66], "the_same_at_the_conduction_band_meV": [45, 0, -42], "mean_distance_from_Ta_to_its_4_nearest_P_Å": [2.409, 2.416, 2.424]}, "charge_0": {"change_in_formation_energy_meV": [59, 0, -56], "mean_distance_from_Ta_to_its_4_nearest_P_Å": [2.422, 2.431, 2.44]}, "charge_-1": {"change_in_formation_energy_meV": [49, 0, -48], "mean_distance_from_Ta_to_its_4_nearest_P_Å": [2.398, 2.406, 2.414]}, "(+1/0)_above_the_valence_band_eV": [0.803, 0.813, 0.823], "(0/-1)_above_the_valence_band_eV": [2.176, 2.186, 2.195]}, "biaxial_strain_on_(0 0 1)_unless_another_is_named": {"strain_%": [-2.0, -1.0, 0.0, 1.0, 2.0], "stress_GPa": [-3.21, -1.55, 0.0, 1.46, 2.82], "volume_change_per_unit_strain": 1.14, "band_gap_eV": [2.046, 2.16, 2.271, 2.114, 1.959], "what_spin–orbit_coupling_would_add_to_that_rise_meV": [0, 0, 0, -18, -24], "charge_+1": {"plane": ["(0 0 1)", "(0 0 1)", null, "(0 1 0)", "(0 1 0)"], "change_in_formation_energy_meV": [118, 61, 0, -3, -17], "the_same_at_the_conduction_band_meV": [-107, -50, 0, -160, -329], "mean_distance_from_Ta_to_its_4_nearest_P_Å": [2.406, 2.411, 2.416, 2.423, 2.429]}, "charge_0": {"change_in_formation_energy_meV": [79, 42, 0, -46, -95], "mean_distance_from_Ta_to_its_4_nearest_P_Å": [2.418, 2.425, 2.431, 2.438, 2.445]}, "charge_-1": {"plane": ["(1 0 0)", "(1 0 0)", null, "(0 0 1)", "(0 0 1)"], "change_in_formation_energy_meV": [-84, -36, 0, -141, -285], "mean_distance_from_Ta_to_its_4_nearest_P_Å": [2.395, 2.4, 2.406, 2.413, 2.419]}, "(+1/0)_above_the_valence_band_eV": [0.774, 0.794, 0.813, 0.771, 0.736], "(0/-1)_above_the_valence_band_eV": [2.023, 2.108, 2.186, 2.091, 1.995], "notes": ["At +2%, (0/-1) lies in the conduction band, so the charge -1 isn't stable in the gap there, though the supercell holds it."]}, "uniaxial_stress_along_[1 1 0]_unless_another_is_named": {"strain_%": [-1.0, 0.0, 1.0], "stress_GPa": [-1.5, 0.0, 1.44], "volume_change_per_unit_strain": 0.56, "band_gap_eV": [2.175, 2.271, 2.183], "what_spin–orbit_coupling_would_add_to_that_rise_meV": [-17, 0, -6], "charge_+1": {"direction": ["[1 1 0]", null, "[1 0 -1]"], "change_in_formation_energy_meV": [70, 0, -1], "the_same_at_the_conduction_band_meV": [-26, 0, -89], "mean_distance_from_Ta_to_its_4_nearest_P_Å": [2.414, 2.416, 2.419]}, "charge_0": {"change_in_formation_energy_meV": [20, 0, -23], "mean_distance_from_Ta_to_its_4_nearest_P_Å": [2.428, 2.431, 2.434]}, "charge_-1": {"direction": ["[0 1 1]", null, "[1 1 0]"], "change_in_formation_energy_meV": [-59, 0, -70], "mean_distance_from_Ta_to_its_4_nearest_P_Å": [2.403, 2.406, 2.409]}, "(+1/0)_above_the_valence_band_eV": [0.764, 0.813, 0.792], "(0/-1)_above_the_valence_band_eV": [2.107, 2.186, 2.139]}}, "run_times": ["HSE06 relaxation and search for lower states of the perfect supercell, in the DFT code (256 atoms): 56 s on one H200.", "HSE06 relaxation and search for lower states, in the DFT code, 3 runs (256 atoms): 65 to 223 s each on one H100.", "HSE06 relaxations and searches for lower states under strain of the perfect supercell, in the DFT code, 6 runs (256 atoms): 92 to 179 s each on one H200.", "HSE06 relaxations and searches for lower states under strain of the perfect supercell, in the DFT code (256 atoms): 179 s on one H100.", "HSE06 relaxations and searches for lower states under strain, in the DFT code, 3 runs (256 atoms): 454 to 1,265 s each on one H100.", "r²SCAN relaxation and search for lower states of the perfect supercell, in the DFT code (256 atoms): 176 s on 32 vCPUs (AMD EPYC).", "r²SCAN relaxation, in the DFT code, 2 runs (256 atoms): 447 to 552 s each on 16 vCPUs (AMD EPYC 9755, Intel Xeon 6975P-C).", "HSE06 relaxation, in the DFT code, 2 runs (256 atoms): 44 to 64 s each on one H100.", "DD-r²SCAN relaxation and search for lower states of the perfect supercell, in the DFT code (256 atoms): 72 s on one H100.", "DD-r²SCAN relaxation and search for lower states, in the DFT code, 3 runs (256 atoms): 87 to 247 s each on one H100.", "r²SCAN relaxation and search for lower states, in the DFT code, 3 runs (256 atoms): 389 to 1,895 s each on 32 vCPUs (AMD EPYC 9755)."]}